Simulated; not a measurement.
{"material": "F-43m SiC(110) on I-42d CuAlTe₂(110)", "family": "junctions of semiconductors and insulators", "design": {"substrate": "CuAlTe2", "film": "SiC", "fit": 1}, "method": "One abrupt interface between two stoichiometric slabs in vacuum, at 0 K, with the film strained to the substrate. Indices are on the axes of each space group's standard setting. Each crystal was relaxed beforehand in r²SCAN+rVV10 in VASP. The learned potential PET-MAD ranked its faces and endings, and with D3 chose the arrangement, and but for magnetic metals and some other magnets set the film's thinning and inner displacements and each slab's far face, which DFT holds as they are. r²SCAN+rVV10 in our DFT code (PAW, 480 eV, dipole correction) relaxed up to 6 Å on each side of the interface, and the same atoms of each slab alone, for up to three pairs of endings. The values are those of the pair with the highest work of separation less the cost of its two cuts, which is the potential's less what the bare slabs gain in DFT. Band edges are those of the unstrained bulk crystals in HSE06, plus any spin–orbit shift from r²SCAN in VASP, lined up by the atoms' potentials in each slab's middle, and followed to the interface along any field there.", "check_against_measurements": {"summary": "The valence offsets were compared with published measurements on 103 pairs, whatever face was measured, and the conduction offsets on 40, many of them derived from measured gaps. They were 0.91 and 0.93 eV off (root mean square). Half of the valence offsets were within 0.38 eV, but 19 missed by over 1 eV, and the worst by 3.9 eV. Sorted afterwards, those with a face that is said to be made neutral by a partly filled plane, or with a warning of a field, did no better than predicting no change, and those with a gap of over 6 eV were about 1.2 eV off. The work and the dipole are unchecked. About a fifth of the library was added after this comparison: most of its magnets, ordered alloys and semimetals, every crystal of over 24 atoms, and those with Pr, Nd or a noble gas.", "properties": {"valence offset": {"bar": "missed, with a mean error in a change of 0.92 eV, against a bar of 0.35 and 1.76 for predicting no change", "least_change_taken_as_resolved": "0.95 eV"}, "conduction offset": {"bar": "missed, with a mean error in a change of 0.70 eV, against a bar of 0.35 and 1.42 for predicting no change", "least_change_taken_as_resolved": "0.95 eV"}}}, "known_limit": "Our DFT code often warns that a k-mesh, which is shifted off Γ, lacks the crystal's symmetry. For 107 bulk crystals with that warning, the HSE06 gaps were within 0.1 eV of VASP's. Its effect on the slabs is untested.", "warnings": ["Nothing tests how far the two crystals would react in time, or whether this interface could be grown. Other faces, endings or oxygen contents can give very different values."], "substrate": {"formula": "CuAlTe2", "space_group": "I-42d", "lattice_lengths_A": [6.017, 6.017, 11.96], "face": "(110)", "cells_in_the_ending": 1, "outer_planes_before_relaxing": "CuAlTe₂, CuAlTe₂ at 2.2 Å", "on_the_relaxed_bare_face": "each element's outermost atom lies at a depth of 0.0 Å for Te, 1.0 Å for Cu and 1.1 Å for Al", "hse06_gap_eV": 2.11, "r2scan_rvv10_gap_without_spin_orbit_coupling_eV": 1.69, "spin_orbit_coupling_included": true, "bare_ionisation_energy_eV": 5.33, "bare_electron_affinity_eV": 3.21}, "film": {"formula": "SiC", "space_group": "F-43m", "lattice_lengths_A": [4.35, 4.35, 4.35], "face": "(110)", "cells_in_the_ending": 1, "outer_planes_before_relaxing": "SiC, SiC at 1.5 Å", "on_the_relaxed_bare_face": "each element's outermost atom lies at a depth of 0.0 Å for C and 0.3 Å for Si", "note": "The lattice lengths are the unstrained crystal's, and the bare levels the strained film's.", "hse06_gap_eV": 2.22, "r2scan_rvv10_gap_without_spin_orbit_coupling_eV": 1.68, "spin_orbit_coupling_included": false, "bare_ionisation_energy_eV": 6.55, "bare_electron_affinity_eV": 4.32}, "fit": "4 cells of SiC(110) on 1 of CuAlTe₂(110), with [1-11] along [1-11], in 50.9 Å² and 132 atoms; the film is strained by −2.2% and −2.8% in the plane and +0.9% along its normal", "values": {"valence_offset_eV": -0.84, "conduction_offset_eV": -0.73, "work_of_separation_J_per_m2": 1.41, "shortest_distance_across_A": 1.99, "interface_dipole_eV": 0.38, "alignment": "staggered (type II), with the lower conduction edge in SiC and the higher valence edge in CuAlTe₂"}, "standard_errors": {}, "definitions": {"valence_offset_eV": "The film's valence edge less the substrate's.", "conduction_offset_eV": "The film's conduction edge less the substrate's.", "work_of_separation_J_per_m2": "The energy to part the interface into two relaxed slabs, with the film still strained.", "shortest_distance_across_A": "The shortest distance between an atom of the substrate and one of the film.", "interface_dipole_eV": "How far joining raises the film's levels against the substrate's, from where a common vacuum level puts them."}, "search": ["the learned potential PET-MAD, with D3's dispersion, relaxed 32 placings, and has a work of separation of 1.48 J/m² for this one", "CuAlTe₂ ends, before relaxing and in one cell of its face, in CuAlTe₂, CuAlTe₂ at 2.2 Å", "SiC ends, before relaxing and in one cell of its face, in SiC, SiC at 1.5 Å"], "other_endings": [], "bonding": "shortest distance across 1.99 Å (C–Al, the film's atom first); contacts within 1.17 times their covalent radii and 0.7 Å of both atoms' shortest: C–Al 2.0 per nm² at 1.99 Å, C–Cu 2.0 per nm² at 1.99 Å, Si–Te 3.9 per nm² at 2.55–2.60 Å", "structure": {"cell_A": [[7.339, 0.0, 0.0], [-2.406, 6.934, 0.0], [0.0, 0.0, 50.4]], "symbols": "Te Cu Al Te Te Cu Al Te Te Cu Al Te Te Cu Al Te Te Cu Al Te Te Cu Al Te Te Cu Al Te Te Cu Al Te Te Cu Al Te Si C Si C Si C Si C Si C Si C Si C Si C Si C Si C Si C Si C Si C Si C Si C Si C Si C Si C Si C Si C Si C Si C Si C Si C Si C Si C Si C Si C Si C Si C Si C Si C Si C Si C Si C Si C Si C Si C Si C Si C Si C Si C Si C Si C Si C Si C Si C Si C", "substrate_atoms": 36, "positions_from_the_learned_potential_A": [[2.34, 6.09, 7.31], [6.93, 0.31, 8.01], [1.87, 3.65, 8.1], [-0.09, 2.57, 6.97], [-1.19, 6.0, 9.48], [-0.84, 3.4, 9.26], [3.65, 0.07, 9.47], [3.84, 2.68, 9.5], [0.06, 2.6, 11.56], [2.49, 3.47, 11.54], [4.92, 6.9, 11.6], [2.44, 6.05, 11.63], [3.66, 2.57, 13.68], [1.26, 6.93, 13.72], [-1.2, 3.47, 13.72], [-1.17, 6.1, 13.76], [2.5, 6.1, 15.81], [-2.41, 6.93, 15.85], [2.47, 3.47, 15.85], [-0.01, 2.57, 15.88], [-1.21, 6.04, 17.94], [-1.2, 3.47, 17.97], [1.26, 6.93, 17.97], [3.71, 2.63, 18.01], [0.07, 2.61, 20.02], [2.51, 3.43, 20.15], [-2.4, 6.93, 20.11], [2.48, 6.0, 20.1], [3.68, 2.52, 22.23], [1.2, 6.92, 22.1], [6.07, 3.48, 22.09], [-1.16, 6.06, 22.29], [2.6, 6.1, 24.06], [5.06, 6.54, 24.54], [2.46, 3.53, 24.36], [0.16, 2.43, 24.0], [4.29, 0.9, 43.18], [2.61, 6.27, 43.43], [2.0, 5.42, 41.91], [5.03, 1.95, 41.86], [4.42, 1.08, 40.29], [2.6, 6.26, 40.32], [2.0, 5.41, 38.77], [5.02, 1.93, 38.76], [4.42, 1.08, 37.21], [2.6, 6.26, 37.21], [2.0, 5.41, 35.66], [5.02, 1.93, 35.66], [4.42, 1.08, 34.11], [2.6, 6.26, 34.11], [2.0, 5.41, 32.56], [5.02, 1.93, 32.56], [4.42, 1.08, 31.01], [2.6, 6.26, 31.01], [1.99, 5.41, 29.46], [5.02, 1.93, 29.46], [4.43, 1.09, 27.88], [2.6, 6.27, 27.9], [1.92, 5.4, 26.4], [5.02, 1.94, 26.37], [4.32, 6.1, 43.18], [5.04, 4.54, 43.43], [4.43, 3.68, 41.91], [0.13, 0.21, 41.86], [4.45, 6.28, 40.29], [5.04, 4.53, 40.32], [4.43, 3.68, 38.77], [0.12, 0.2, 38.76], [4.45, 6.28, 37.21], [5.04, 4.53, 37.21], [4.43, 3.68, 35.66], [0.12, 0.2, 35.66], [4.45, 6.28, 34.11], [5.04, 4.53, 34.11], [4.43, 3.68, 32.56], [0.12, 0.2, 32.56], [4.45, 6.28, 31.02], [5.04, 4.53, 31.02], [4.43, 3.67, 29.5], [0.12, 0.2, 29.46], [4.43, 6.28, 27.91], [5.05, 4.55, 27.95], [4.36, 3.51, 26.65], [0.12, 0.2, 26.39], [1.85, 2.63, 43.18], [2.58, 1.07, 43.43], [1.97, 0.22, 41.91], [2.6, 3.68, 41.86], [1.98, 2.81, 40.29], [2.57, 1.06, 40.32], [1.97, 0.21, 38.77], [2.59, 3.67, 38.76], [1.98, 2.81, 37.21], [2.57, 1.06, 37.21], [1.97, 0.21, 35.66], [2.59, 3.66, 35.66], [1.98, 2.81, 34.11], [2.57, 1.06, 34.11], [1.97, 0.21, 32.56], [2.59, 3.66, 32.56], [1.98, 2.81, 31.01], [2.58, 1.07, 31.02], [1.97, 0.21, 29.49], [2.58, 3.66, 29.44], [1.97, 2.81, 27.88], [2.59, 1.08, 27.92], [1.85, 0.0, 26.63], [2.62, 3.69, 26.33], [-0.58, 4.37, 43.18], [0.14, 2.81, 43.43], [-0.47, 1.95, 41.91], [0.16, 5.41, 41.86], [-0.46, 4.54, 40.29], [0.13, 2.79, 40.32], [-0.47, 1.95, 38.77], [0.15, 5.4, 38.76], [-0.46, 4.54, 37.21], [0.14, 2.8, 37.21], [-0.47, 1.94, 35.66], [0.15, 5.4, 35.66], [-0.46, 4.54, 34.11], [0.14, 2.8, 34.11], [-0.47, 1.94, 32.56], [0.15, 5.4, 32.56], [-0.45, 4.54, 31.02], [0.14, 2.8, 31.01], [-0.47, 1.95, 29.46], [0.15, 5.39, 29.47], [-0.44, 4.54, 27.9], [0.14, 2.8, 27.88], [-0.55, 1.88, 26.41], [0.15, 5.37, 26.39]], "relaxed_positions_A": [[2.34, 6.09, 7.31], [6.93, 0.31, 8.01], [1.87, 3.65, 8.1], [-0.09, 2.57, 6.97], [-1.19, 6.0, 9.48], [-0.84, 3.4, 9.26], [3.65, 0.07, 9.47], [3.84, 2.68, 9.5], [0.06, 2.6, 11.56], [2.49, 3.47, 11.54], [4.92, 6.9, 11.6], [2.44, 6.05, 11.63], [3.66, 2.57, 13.68], [1.26, 6.93, 13.72], [-1.2, 3.47, 13.72], [-1.17, 6.1, 13.76], [2.5, 6.1, 15.81], [-2.41, 6.93, 15.85], [2.47, 3.47, 15.85], [-0.01, 2.57, 15.88], [-1.21, 6.04, 17.94], [-1.2, 3.47, 17.97], [1.26, 6.93, 17.97], [3.71, 2.63, 18.01], [0.05, 2.61, 20.02], [2.48, 3.43, 20.13], [-2.41, 6.91, 20.11], [2.47, 6.0, 20.1], [3.64, 2.53, 22.23], [1.21, 6.93, 22.1], [6.05, 3.47, 22.09], [-1.15, 6.05, 22.27], [2.57, 6.1, 24.06], [5.04, 6.54, 24.52], [2.42, 3.53, 24.37], [0.13, 2.39, 23.99], [4.3, 0.91, 43.21], [2.62, 6.28, 43.46], [2.01, 5.42, 41.94], [5.04, 1.96, 41.89], [4.43, 1.08, 40.32], [2.61, 6.27, 40.35], [2.01, 5.42, 38.8], [5.03, 1.94, 38.79], [4.43, 1.09, 37.25], [2.61, 6.27, 37.25], [2.01, 5.42, 35.69], [5.03, 1.94, 35.69], [4.43, 1.09, 34.14], [2.61, 6.27, 34.14], [2.01, 5.42, 32.59], [5.03, 1.94, 32.59], [4.43, 1.08, 31.04], [2.61, 6.27, 31.04], [2.0, 5.42, 29.48], [5.03, 1.93, 29.49], [4.43, 1.09, 27.9], [2.62, 6.28, 27.92], [1.92, 5.41, 26.43], [5.01, 1.94, 26.37], [4.33, 6.11, 43.21], [5.05, 4.55, 43.46], [4.44, 3.69, 41.94], [0.14, 0.22, 41.89], [4.46, 6.28, 40.32], [5.05, 4.53, 40.35], [4.44, 3.69, 38.8], [0.13, 0.21, 38.79], [4.46, 6.29, 37.25], [5.05, 4.54, 37.25], [4.44, 3.69, 35.69], [0.13, 0.2, 35.69], [4.46, 6.29, 34.14], [5.05, 4.54, 34.14], [4.44, 3.69, 32.59], [0.13, 0.2, 32.59], [4.46, 6.29, 31.04], [5.05, 4.54, 31.05], [4.44, 3.67, 29.52], [0.13, 0.2, 29.49], [4.45, 6.29, 27.93], [5.06, 4.56, 27.98], [4.38, 3.54, 26.64], [0.14, 0.21, 26.41], [1.86, 2.64, 43.21], [2.59, 1.08, 43.46], [1.98, 0.22, 41.94], [2.61, 3.69, 41.89], [1.99, 2.82, 40.32], [2.58, 1.07, 40.35], [1.98, 0.22, 38.8], [2.6, 3.67, 38.79], [1.99, 2.82, 37.25], [2.58, 1.07, 37.25], [1.98, 0.22, 35.69], [2.6, 3.67, 35.69], [1.99, 2.82, 34.14], [2.58, 1.07, 34.14], [1.98, 0.22, 32.59], [2.6, 3.67, 32.59], [1.99, 2.82, 31.03], [2.59, 1.08, 31.04], [1.97, 0.21, 29.51], [2.59, 3.67, 29.47], [1.98, 2.81, 27.9], [2.59, 1.08, 27.94], [1.87, 0.02, 26.63], [2.63, 3.7, 26.34], [-0.57, 4.37, 43.21], [0.15, 2.81, 43.46], [-0.46, 1.96, 41.94], [0.17, 5.42, 41.89], [-0.45, 4.55, 40.32], [0.14, 2.8, 40.35], [-0.46, 1.95, 38.8], [0.16, 5.41, 38.79], [-0.45, 4.55, 37.25], [0.15, 2.8, 37.25], [-0.46, 1.95, 35.69], [0.16, 5.4, 35.69], [-0.45, 4.55, 34.14], [0.15, 2.8, 34.14], [-0.46, 1.95, 32.59], [0.16, 5.4, 32.59], [-0.44, 4.55, 31.04], [0.15, 2.8, 31.04], [-0.46, 1.95, 29.48], [0.16, 5.4, 29.5], [-0.44, 4.55, 27.92], [0.15, 2.81, 27.91], [-0.55, 1.88, 26.44], [0.14, 5.37, 26.4]], "largest_force_eV_per_A": 0.056}, "run_times": ["structure search with the learned potential PET-MAD and D3 (132 atoms): 288 s on 16 vCPUs (AMD EPYC).", "r²SCAN+rVV10 potentials and edges of a bulk crystal in our DFT code, 2 runs (2 to 8 atoms): 6 to 8 s each on 16 vCPUs (AMD EPYC, Intel Xeon).", "HSE06 band edges of a bulk crystal in our DFT code, 2 runs (2 to 8 atoms): 8 to 17 s each on 16 vCPUs (AMD EPYC, Intel Xeon).", "r²SCAN+rVV10 relaxation of a slab in our DFT code, 3 runs (36 to 132 atoms): 24 to 141 s each on 16 vCPUs (AMD EPYC).", "r²SCAN+rVV10 single point of a slab in our DFT code, 3 runs (36 to 132 atoms): 28 to 219 s each on 16 vCPUs (AMD EPYC, Intel Xeon)."]}